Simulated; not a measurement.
{"reaction": "Ir(CH2CHCHCH2)Cp + AlH3 → IrH(CH2CHCHCH2) + AlH2Cp", "what": "Exchange of ligands in the gas: Cp on Ir changes places with H on the Al of AlH3.", "abbreviations": {"Cp": "cyclopentadienyl, C5H5", "CH2CHCHCH2": "butadiene"}, "about": "One reaction of two uncharged molecules in the gas. The first is a precursor for atomic layer or chemical vapour deposition, a fragment of one or the product of its earlier exchanges, and the other a co-reactant, etchant, by-product or radical that it may meet. Such reactions run where doses overlap, and are only analogues of those on a surface. The reaction was listed by rule, so the same pair may react faster in another way, and its molecules may never have been made. Each is taken as a monomer, though some, such as BH3 and many of Al's, dimerise. Formulas show which atoms are joined, and no multiple bonds.", "method": {"program": "PySCF 2.15.1, in Gaussian basis sets with density fitting. Elements beyond Kr have scalar-relativistic core potentials, and lighter ones no relativity.", "search": "The learned potential OrbMol-v2 searched each molecule's shapes, conformers and spins. It sought the path from random guesses with the bonds half made, and by drawing the free molecules together, and followed each saddle down on both sides. Isomers of one complex are taken to interconvert freely.", "structures": "The lowest few forms of each molecule and the lowest path's saddles were relaxed in ωB97X-D3(BJ), in def2-TZVP with def2-SVP on C and H. So were that path's intermediates, and the reactants' complex and the deepest one where the potential binds them by over 34 kJ/mol, in one whole spin. That functional also gave the harmonic vibrations (by finite differences), the dipoles, the Mayer bond orders and the Hirshfeld charges, whose free atoms are spherical, spin-restricted Hartree–Fock ones.", "energies": "Single points on those structures in def2-TZVPD, with no counterpoise correction. ωB97M-V is the main method, and each molecule has the spin that is lowest in it. Open shells are unrestricted, and so is a singlet saddle, pair's complex or molecule with a partly filled d shell, where ωB97X-D3(BJ) finds that lower. Those states were tested for stability only in that functional, from which the others start. The d⁰ molecules of Cr, Ru and Os were tested too, unless a doubt says otherwise, but are taken as open shells only where all four functionals prefer that by 8 kJ/mol or more, since exact exchange favours it. Other singlet molecules are restricted and untested. r²SCAN has no exact exchange, and usually puts barriers too low. Spin–orbit coupling is left out, but for the levels of free O, OH and halogen atoms, which are from separate first-order PBE0 runs in our DFT code.", "CCSD(T)": "On restricted Hartree–Fock orbitals with a frozen core, in def2-TZVPP, plus MP2's change on going to def2-QZVPP. It isn't extrapolated to a complete basis. Transition metals' outer s and p shells, and the d shells of Ga to Br and In to I, are correlated in these valence bases with no counterpoise correction, which overbinds their saddles and complexes (by up to 26 kJ/mol, or 39%, in a few tests in MP2).", "thermal_terms": "Ideal gases at 1 bar, of rigid rotors with unscaled harmonic vibrations, each in one conformer. The entropy of modes under about 100 cm⁻¹ is damped by Grimme's formula. All the methods share these terms.", "rates": "Transition-state theory from the free reactants over each saddle, with Eckart's tunnelling. That is in series with their meeting, as hard spheres 5 Å across, and with the products' parting, by detailed balance with such a meeting (or for a single product, with its falling apart at kT/h). They're forward rates, in the limit of high pressure, with any complex in a steady state. An error of 10 kJ/mol changes one eightfold at 300 °C. The shared entropies' error can be tenfold too, and isn't in the spread."}, "known_errors": ["Against measurements on small molecules, ωB97M-V missed three of our five marks. Its reaction enthalpies are off by 7 kJ/mol on average (8%) in 27 cases with no transition metal, which passed, and by 20 (24%) in 14 with one, which missed. Its 16 rates of abstraction are off threefold on average, which passed. Its 12 other rates are off twentyfold, and their changes between like cases by 106%, which missed. The worst are its only two of transition metals: Ti(NMe2)4 with NH3 is ten million times too slow, for no known reason, and Fe(CO)4 with H2, which changes spin, 20,000 times too fast. Its 20 activation energies are off by 7 kJ/mol (42%), which missed. In that order CCSD(T), which lacks that Ti case, is off by 6%, 16%, elevenfold, eightfold and 21%. Four more cases have no calculated rate. Nearly all the rates are of silanes and germanes, and none is of Mo, W, Ru, Rh or Ir, nor of an exchange between centres, a silylation, an addition to an oxo or a transfer of O.", "In 47 random cases with a rate, most of them small, a separate search from other random starts gave one over ten times higher in 1 (2%), by 300,000 times, and over ten times lower in 2.", "DFT refines only the potential's lowest saddle for a stage, unless that fails. "], "molecules": {"Ir(CH2CHCHCH2)Cp": {"spin": "singlet", "reacting_bonds": ["Ir–C 2.19 Å, order 0.49; summed over that group's 5 donor atoms, 2.16"], "charges_e": ["Ir +0.15"], "dipole_D": 1.31, "symmetry_number": 1}, "AlH3": {"spin": "singlet", "reacting_bonds": ["Al–H 1.59 Å, order 0.95"], "charges_e": ["Al +0.49"], "dipole_D": 0.0, "symmetry_number": 6}, "IrH(CH2CHCHCH2)": {"spin": "singlet", "reacting_bonds": ["Ir–H 1.64 Å, order 0.93"], "charges_e": ["Ir +0.12"], "dipole_D": 2.57, "symmetry_number": 1}, "AlH2Cp": {"spin": "singlet", "reacting_bonds": ["Al–C 2.23 Å, order 0.35; summed over that group's 5 donor atoms, 1.88"], "charges_e": ["Al +0.40"], "dipole_D": 1.88, "symmetry_number": 1}}, "reaction_enthalpy_at_298_K_kJ_mol": {"ωB97M-V": 164.3, "PW6B95-D3(BJ)": 153.7, "PBE0-D3(BJ)": 155.9, "r²SCAN-D4": 143.9, "CCSD(T)": 184.5, "range": "40.6 kJ/mol, 25% of their mean size", "signs": "agree"}, "of_which_zero_point_kJ_mol": 0.8, "reaction_entropy_at_298_K_J_mol_K": 51.4, "ωB97M-V_reaction_free_energy_at_1_bar_kJ_mol": {"100 °C": 145.0, "200 °C": 139.8, "300 °C": 134.5, "400 °C": 129.3}, "paths": [{"whole_spin": "singlet", "tries": 88, "path": "The lowest found. A lower one may exist.", "stages": [{"saddle_between": "the reactants' complex and an intermediate with both the old and the new bonds, by descents on the potential, whose saddle is like this one", "imaginary_mode_cm-1": "336i", "enthalpy_over_the_free_reactants_at_298_K_kJ_mol": {"ωB97M-V": 36.6, "PW6B95-D3(BJ)": 24.4, "PBE0-D3(BJ)": 25.0, "r²SCAN-D4": 17.3, "range": "19.3 kJ/mol, 75% of their mean size", "signs": "agree"}, "of_which_zero_point_kJ_mol": 6.0, "entropy_at_298_K_J_mol_K": -150.1, "parting": ["Ir–C 2.17 Å, order 0.43; summed over that group's 5 donor atoms, 1.51", "Al–H 1.61 Å, order 0.80"], "forming": ["Ir–H 2.36 Å, order 0.13", "Al–C 2.40 Å, order 0.29; summed over that group's 5 donor atoms, 0.39"], "other_bonds_between_the_two": ["Ir–Al 2.83 Å, order 0.28"], "charge_on_the_first_reactants_atoms_e": 0.26, "structure_Å": "Ir 0.00 0.00 0.00; C 0.17 0.45 -2.01; H -0.59 -0.07 -2.62; H 1.17 0.42 -2.45; C -0.19 1.65 -1.28; H 0.47 2.52 -1.19; C -1.38 1.56 -0.49; H -1.58 2.35 0.24; C -2.07 0.31 -0.45; H -2.81 0.19 0.34; H -2.31 -0.22 -1.38; C 0.90 -1.35 2.18; H 0.49 -1.38 3.19; C 1.99 -0.57 1.75; H 2.72 -0.07 2.39; C 2.13 -0.77 0.32; H 2.95 -0.37 -0.28; C 1.22 -1.79 -0.08; H 1.19 -2.30 -1.04; C 0.36 -2.04 1.04; H -0.45 -2.77 1.07; Al 0.78 1.42 2.32; H -0.74 0.98 2.01; H 1.14 1.24 3.87; H 1.48 2.64 1.56"}, {"no_saddle_in_DFT": "On the potential the free products can fall together into an intermediate with both the old and the new bonds with no barrier. ωB97X-D3(BJ) single points at 18 places on that approach, from +8 to -290 kJ/mol over those molecules in their lowest spins, rise by 4 kJ/mol, so there may be a barrier of up to about that, but a search from their top found no saddle of this reaction."}], "lowest_complexes_found": [{"what": "an intermediate with both the old and the new bonds", "enthalpy_over_the_free_reactants_at_298_K_kJ_mol": {"ωB97M-V": -89.4, "PW6B95-D3(BJ)": -85.0, "PBE0-D3(BJ)": -104.3, "r²SCAN-D4": -112.2, "range": "27.2 kJ/mol, 28% of their mean size", "signs": "agree"}, "entropy_at_298_K_J_mol_K": -157.6, "parting": ["Ir–C 2.30 Å, order 0.43; summed over that group's 5 donor atoms, 0.84", "Al–H 1.86 Å, order 0.44"], "forming": ["Ir–H 1.71 Å, order 0.48", "Al–C 2.01 Å, order 0.80; summed over that group's 5 donor atoms, 1.09"], "other_bonds_between_the_two": ["Ir–Al 2.39 Å, order 0.60", "Ir–H 1.72 Å, order 0.46"], "charge_on_the_first_reactants_atoms_e": -0.1}, {"what": "the reactants' complex", "enthalpy_over_the_free_reactants_at_298_K_kJ_mol": {"ωB97M-V": -85.5, "PW6B95-D3(BJ)": -89.3, "PBE0-D3(BJ)": -89.1, "r²SCAN-D4": -85.4, "range": "3.9 kJ/mol, 4% of their mean size", "signs": "agree"}, "entropy_at_298_K_J_mol_K": -158.5, "parting": ["Ir–C 2.19 Å, order 0.50; summed over that group's 5 donor atoms, 2.20", "Al–H 1.61 Å, order 0.94"], "forming": ["Ir–H 3.39 Å, order 0.00", "Al–C 2.88 Å, order 0.08"], "other_bonds_between_the_two": ["Ir–Al 2.68 Å, order 0.41"], "charge_on_the_first_reactants_atoms_e": 0.41}]}], "rates": {"°C": [100, 200, 300, 400], "log10_rate_constant_cm3_per_molecule_and_s": {"ωB97M-V": [-29.9, -25.0, -21.7, -19.5], "PW6B95-D3(BJ)": [-28.4, -23.8, -20.8, -18.6], "PBE0-D3(BJ)": [-28.7, -24.0, -21.0, -18.8], "r²SCAN-D4": [-27.0, -22.7, -19.9, -17.9], "range": [2.9, 2.3, 1.8, 1.6]}, "ωB97M-V_log10_chance_per_collision": [-20.5, -15.6, -12.5, -10.2], "ωB97M-V_limited_at_300_°C_by": "the products' parting, so this is only a ceiling, and the need to line up can make the real rate far lower", "ωB97M-V_tunnelling_factor_at_the_highest_saddle": [1.0, 1.0, 1.0, 1.0]}, "doubts": ["Some of these results are doubtful; see the notes after them."], "notes_on_the_results": {"doubts": ["A stage of the singlet path has no saddle in DFT, and its rate takes that stage to be no bottleneck."]}, "run_times": ["search over shapes, conformers and spins, with the learned potential OrbMol-v2, 4 runs (4 to 21 atoms): 13 to 171 s each on 4 vCPUs (AMD EPYC, Intel Xeon).", "ωB97X-D3(BJ) relaxations and vibrations, and single points in four functionals, in PySCF, 2 runs (12 to 21 atoms): 204 to 1,372 s each on 8 vCPUs (AMD EPYC).", "ωB97X-D3(BJ) relaxations and vibrations, and single points in four functionals, in PySCF, 2 runs (4 to 13 atoms): 15 to 369 s each on 4 vCPUs (AMD EPYC, Intel Xeon).", "search for a reaction's path, with the learned potential OrbMol-v2 (25 atoms): 1,255 s on 16 vCPUs (AMD EPYC).", "ωB97X-D3(BJ) saddle search and vibrations, and single points in four functionals, in PySCF (25 atoms): 2,914 s on 8 vCPUs (Intel Xeon).", "ωB97X-D3(BJ) single points along a path, and a saddle search from its top, in PySCF (25 atoms): 3,965 s on 8 vCPUs (AMD EPYC).", "ωB97X-D3(BJ) relaxation of a complex, its vibrations, and single points in four functionals, in PySCF, 2 runs (25 atoms): 3,324 to 4,401 s each on 8 vCPUs (AMD EPYC).", "CCSD(T) in a triple-zeta basis, and MP2 in that and a quadruple-zeta one, in PySCF (21 atoms): 8,055 s on 32 vCPUs (Intel Xeon).", "CCSD(T) in a triple-zeta basis, and MP2 in that and a quadruple-zeta one, in PySCF (4 atoms): 7 s on 4 vCPUs (AMD EPYC).", "CCSD(T) in a triple-zeta basis, and MP2 in that and a quadruple-zeta one, in PySCF (12 atoms): 683 s on 16 vCPUs (AMD EPYC).", "CCSD(T) in a triple-zeta basis, and MP2 in that and a quadruple-zeta one, in PySCF (13 atoms): 626 s on 8 vCPUs (AMD EPYC)."]}